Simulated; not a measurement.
{"material": "amorphous As₃₄Se₆₆", "family": "chalcogenide glasses", "design": {"Ge": 0, "As": 34, "Sb": 0, "Si": 0, "Ga": 0, "chalcogens": {"Se": 100}}, "nominal_atomic_percent": {"As": 34, "Se": 66.0}, "method": "One small cell of this glass, which a learned potential quenched from the melt. r²SCAN-D3 in the DFT code relaxed the atoms without spin, in a cell whose volume the potential had set, and HSE06 was run on the result. A gap lies between a cell's highest filled and lowest empty levels at Γ. The gap without tail states leaves about four orbitals per hundred atoms out of each band. The formation energy is from the elements' crystals, with no correction. The quench is many orders of magnitude faster than any real melt's, and the glass has no hydrogen or pores, so a deposited film may be denser or lighter. This composition may crystallise or unmix when it is really melted. In tests r²SCAN-D3 lowered the potential's resting cells by 20 to 75 meV/atom, so the potential's structures are approximate.", "check_against_measurements": "None of these values has been checked against measurements.", "atoms_in_the_cell": {"As": 26, "Se": 52}, "shows_crystalline_order": false, "formation_energy_ev_per_atom": -0.018, "r2scan_gap_ev": 1.314, "r2scan_gap_without_tail_states_ev": 1.67, "hse06_gap_ev": 1.81, "hse06_gap_without_tail_states_ev": 2.189, "relaxation": {"converged": true, "steps": 23, "energy_change_ev": -2.014, "largest_force_left_ev_per_angstrom": 0.049}, "structure_from_the_learned_potential": {"cubic_cell_side_angstrom": 13.338, "positions_angstrom": {"As": [[5.825, 0.997, 2.243], [13.209, 10.661, 5.454], [9.483, 12.654, 9.228], [11.65, 7.073, 10.957], [8.256, 1.581, 7.138], [2.962, 1.234, 13.049], [10.424, 1.462, 0.101], [3.103, 10.664, 4.128], [11.16, 9.023, 2.43], [0.057, 4.745, 8.93], [3.545, 5.991, 1.986], [6.625, 7.885, 2.01], [9.643, 9.736, 6.436], [11.061, 11.543, 0.022], [2.793, 0.233, 6.127], [5.794, 3.44, 12.658], [5.035, 11.7, 11.562], [7.787, 6.519, 11.926], [12.365, 9.768, 9.09], [5.351, 11.148, 5.203], [3.368, 4.142, 9.864], [0.319, 2.84, 6.15], [7.671, 6.111, 5.832], [1.621, 11.148, 11.783], [0.947, 7.609, 3.214], [9.914, 4.827, 3.513]], "Se": [[11.286, 2.845, 3.445], [9.554, 1.724, 9.177], [1.068, 2.349, 11.978], [5.578, 10.069, 1.579], [2.068, 10.064, 6.234], [12.075, 0.149, 12.271], [9.543, 8.896, 0.595], [10.865, 13.324, 5.799], [5.157, 0.167, 5.585], [10.352, 8.938, 10.089], [3.62, 9.792, 11.83], [12.033, 8.822, 6.733], [7.893, 4.13, 11.691], [5.8, 6.883, 13.306], [7.471, 12.752, 7.91], [0.218, 5.214, 6.56], [2.368, 7.999, 1.307], [11.065, 5.343, 9.334], [7.817, 3.945, 2.565], [2.491, 2.335, 1.829], [2.717, 2.643, 5.922], [12.299, 6.948, 1.989], [2.051, 12.457, 0.454], [0.043, 2.349, 8.501], [6.729, 11.308, 3.183], [4.59, 3.076, 2.524], [6.663, 1.29, 0.008], [9.523, 4.583, 5.868], [12.79, 10.523, 1.393], [6.389, 3.053, 7.843], [11.977, 2.991, 1.216], [0.345, 7.96, 9.974], [4.262, 12.146, 9.295], [8.501, 12.297, 11.434], [4.324, 7.231, 8.228], [12.742, 12.471, 6.979], [7.949, 6.661, 8.162], [4.568, 6.194, 10.328], [2.079, 12.701, 9.92], [1.837, 5.416, 3.628], [9.915, 11.437, 4.742], [8.913, 8.294, 4.722], [2.141, 12.867, 3.91], [7.061, 10.48, 11.036], [10.107, 13.013, 1.701], [6.362, 8.397, 8.113], [9.508, 6.54, 0.299], [5.798, 4.228, 5.959], [2.095, 4.454, 11.898], [5.069, 6.938, 3.601], [4.897, 2.443, 10.644], [7.748, 1.822, 3.502]]}}, "structure_relaxed_by_dft": {"cubic_cell_side_angstrom": 13.338, "positions_angstrom": {"As": [[5.892, 0.923, 1.831], [0.06, 10.537, 5.619], [9.247, 12.34, 9.575], [12.061, 6.957, 11.347], [8.061, 1.064, 7.268], [2.728, 1.77, 12.878], [10.233, 1.215, 0.216], [3.24, 10.36, 4.38], [11.648, 9.428, 2.09], [0.053, 4.517, 9.029], [3.543, 6.013, 1.844], [6.633, 7.858, 2.261], [9.723, 9.447, 6.311], [10.993, 11.306, 12.733], [2.745, 0.097, 6.055], [5.928, 3.921, 12.86], [4.673, 11.94, 11.368], [7.648, 7.037, 11.966], [12.659, 9.529, 9.252], [5.319, 11.165, 5.612], [3.226, 5.214, 10.276], [13.332, 2.587, 6.31], [7.771, 5.365, 5.665], [1.218, 12.241, 10.993], [0.988, 7.675, 3.057], [10.226, 4.181, 3.642]], "Se": [[11.441, 2.122, 3.475], [9.111, 1.393, 9.405], [0.911, 3.219, 12.029], [5.774, 10.125, 1.982], [2.162, 9.866, 6.563], [11.431, 0.278, 11.713], [9.493, 9.29, 0.938], [10.914, 13.084, 6.543], [5.067, 0.199, 5.421], [10.672, 8.688, 10.294], [2.784, 10.464, 10.993], [12.213, 8.765, 6.935], [8.014, 4.643, 11.862], [5.692, 7.388, 0.064], [7.407, 12.111, 8.026], [0.012, 4.981, 6.624], [2.492, 8.096, 1.182], [11.292, 5.003, 10.122], [8.159, 3.666, 2.486], [2.45, 2.154, 1.964], [2.41, 2.448, 5.872], [12.262, 7.108, 2.007], [1.502, 13.097, 13.258], [12.862, 2.206, 8.663], [6.936, 11.04, 3.793], [4.619, 2.844, 2.538], [6.581, 1.608, 12.91], [9.613, 3.838, 5.954], [13.029, 10.177, 0.202], [6.502, 2.757, 7.945], [12.129, 2.381, 1.254], [0.634, 7.656, 9.988], [4.544, 12.992, 9.217], [8.057, 11.788, 11.704], [4.547, 7.553, 8.098], [13.188, 12.417, 7.126], [8.094, 6.195, 7.911], [4.393, 7.332, 10.466], [2.513, 0.676, 9.831], [1.623, 5.371, 3.21], [10.303, 11.438, 5.013], [9.602, 8.144, 4.49], [2.111, 12.377, 3.878], [6.404, 10.349, 10.905], [10.207, 12.419, 1.414], [6.778, 8.117, 7.74], [9.471, 7.001, 0.177], [5.89, 3.836, 5.979], [1.879, 5.333, 12.324], [5.014, 6.75, 3.66], [4.75, 3.479, 10.775], [7.837, 1.396, 3.137]]}}, "run_times": ["a learned potential's quench at 0.5 K/ps in LAMMPS, 4 melts to a run, 4 runs (400 atoms): 4,982 to 5,496 s each on 4 vCPUs (AMD EPYC).", "a learned potential's quench of 6 small cells in LAMMPS (82 atoms): 190 s on 4 vCPUs (AMD EPYC).", "r²SCAN-D3 relaxation, 6 runs (78 to 82 atoms): 288 to 645 s each on 16 vCPUs (Intel Xeon).", "r²SCAN-D3 single point, 6 runs (78 to 82 atoms): 13 to 24 s each on 16 vCPUs (Intel Xeon).", "HSE06 single point, 6 runs (78 to 82 atoms): 35 to 101 s each on 16 vCPUs (Intel Xeon)."]}